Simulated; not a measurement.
{"formula": "RaRhF5", "space_group": "Immm", "property": "effective masses", "method": {"name": "r²SCAN without spin–orbit coupling or phonons, as the bare bands' conductivity masses, averaged over each edge's carriers at 300 K", "program": "The DFT code and BoltzTraP2 26.3.1"}, "notes": ["A carrier's mass is the harmonic mean over directions.", "The distance to the next band is the least at one k-point, among the states within 0.1 eV of the edge.", "Coordinates of k are in the reciprocal axes of the conventional cell.", "The remaining notes are on the crystal's structure and ground state.", "Nearly all the compounds of Ra from which the hull is built are copies of like elements' compounds, so a missing competing phase is likelier than usual."], "caution": "Some of these results are doubtful; see the notes after them.", "structure": {"cell": {"a": 4.137, "b": 6.049, "c": 8.399}, "sites": [["Ra", "2a", 0, 0, 0], ["Rh", "2c", 0.5, 0.5, 0], ["F", "2d", 0.5, 0, 0.5], ["F", "8l", 0, 0.2471, 0.3485]], "relaxed_in": "r²SCAN", "starting_structure": "a guess, made by putting other elements into another crystal's structure, with its cell estimated from like compounds, by learned potentials and a fit to DFT's volumes"}, "values": {"electron_mass_mₑ": 0.79, "electron_masses_by_direction_mₑ": {"along a": 0.28, "along b": 6.0, "along c": 10}, "electron_density_of_states_mass_mₑ": 2.2, "effective_density_of_conduction_states_at_300_K_per_cm3": 8.2e+19, "conduction_bottom_at": "zone-boundary point k = (0, 0, 1)", "distance_to_the_next_conduction_band_eV": 2.43, "hole_mass_mₑ": 11, "hole_masses_by_direction_mₑ": {"along a": 6.2, "along b": 14, "along c": 20}, "hole_density_of_states_mass_mₑ": 12, "effective_density_of_valence_states_at_300_K_per_cm3": 1.1e+21, "valence_top_at": "zone-boundary point k = (0.5, 0, 0.5)", "distance_to_the_next_valence_band_eV": 0.05}, "ground_state": {"method": "r²SCAN", "program": "dft", "energy_above_hull_meV_per_atom": 18, "magnetic_order": "none"}, "notes_on_the_results": {"notes": ["The gap of these bands, 0.48 eV, is well under HSE06's with spin–orbit coupling, 2.28, but HSE06 can overstate the gaps of such compounds, so either may be the nearer.", "The remaining notes are on the crystal's structure and ground state.", "The crystal's relaxation began in space group C2/c with 14 atoms in the primitive cell, and ended within 0.03 Å of the higher symmetry of space group Immm.", "In r²SCAN, a gap as narrow as this crystal's is often half the real one, or less."], "on_the_method": {"known_error": "We have no test on bands as narrow as its holes', whose masses depend strongly on the functional, and whose real carriers often hop as small polarons."}}, "run_times": {"this_property": ["r²SCAN single point with band energies, 2 runs (7 atoms, 256 k-points): 26 s (bands at 102 k-points) and 59 s (bands at 254 k-points) on 4 vCPUs (Intel Xeon).", "r²SCAN single point with band energies, 3 runs (7 atoms, 256 k-points): from 10 s to 14 s (both of those: bands at 320 k-points) on 16 vCPUs (Intel Xeon), summing to 35 s.", "BoltzTraP2, band interpolation and Boltzmann transport (7 atoms, 4 bands, 608 irreducible k-points): 8 s on 4 vCPUs (AMD EPYC).", "Together these used 16 vCPU-minutes."]}}